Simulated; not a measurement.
{"formula": "LaMnAl4", "space_group": "Cmcm", "property": "Bader charges", "method": {"name": "r²SCAN, with Bader's analysis of the density", "program": "our DFT code", "known_error": "In our tests on over 100 crystals, our DFT code's and VASP's mean charges of an element differed by 0.01 e in the median, and by about 0.3 e at most, in perchlorates, where our DFT code's match a calculation with all the electrons."}, "notes": ["Sites are numbered by element in the order of the structure's list, and are given only where an element's atoms differ by 0.05 e or more.", "A Bader charge is not an oxidation state: in a salt it's usually smaller, and in an alloy it also counts how the atoms share the space.", "Our own script averages the atoms' charges, and gives any maximum of the density on a bond between two like atoms of a non-metal or metalloid to those atoms.", "Electrons between the atoms, as in an electride, count as an atom's unless the density has a maximum there.", "The remaining notes are on the crystal's structure and ground state.", "r²SCAN can give a metal moments that are too large, or that the real one lacks, and can choose the wrong order."], "values": {"mean_charges_e": {"La": 1.22, "Mn": -1.4, "Al": 0.05}, "charges_of_unlike_sites_e": {"Al1": -0.34, "Al2": 0.13, "Al3": 0.2}, "mean_basin_volumes_Å3": {"La": 22.4, "Mn": 21.9, "Al": 18.2}}, "structure": {"cell": {"a": 4.249, "b": 16.333, "c": 6.747}, "sites": [["La", "4c", 0, 0.3852, 0.25], ["Mn", "4c", 0, 0.7305, 0.25], ["Al", "4a", 0, 0, 0], ["Al", "4c", 0, 0.5788, 0.25], ["Al", "8f", 0, 0.1801, 0.0577]], "relaxed_in": "r²SCAN", "starting_structure": "a guess, made by putting other elements into a known structure and scaling its cell"}, "ground_state": {"method": "r²SCAN", "program": "our DFT code", "energy_above_hull_meV_per_atom": 104, "magnetic_order": "antiferromagnetic"}, "notes_on_the_results": {"notes": ["The remaining notes are on the crystal's structure and ground state.", "Another structure of this formula, one built by analogy with a form of LaCoAl₄, in space group Pmma, lies 40 meV per atom below the crystal."]}, "run_times": {"this_property": ["Our DFT code, r²SCAN single point with Bader charges (24 atoms, 192 k-points, spin-polarised): 62 s on 16 vCPUs (Intel Xeon)."]}}